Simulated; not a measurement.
{"formula": "GdSbO4", "space_group": "P2_1/c", "property": "band gap", "method": {"name": "HSE06, without phonons or spin–orbit coupling, but for the values that name the coupling", "program": "dft", "known_error": "In our tests on crystals other than halides to which it gave 4 to 6 eV, HSE06 missed 14 measured band gaps by 0.4 eV on average, nearly always too narrow, and 28 edges of absorption by as much, either way."}, "notes": ["HSE06's band edges were sought on its k-mesh, at points where the ground state's bands lie at or near their edges, and where its own levels pointed to a narrower gap. So a place that symmetry doesn't fix is usually taken from those bands, and is only rough.", "That is with the moments along c, and is only an estimate, since a magnet's band edges may be other states in the two methods.", "Coordinates of k are in the reciprocal axes of the conventional cell.", "The remaining notes are on the crystal's structure and ground state.", "r²SCAN can choose the wrong magnetic order, or give one to a crystal that really has none."], "structure": {"cell": {"a": 7.632, "b": 5.408, "c": 7.549, "beta": 99.39}, "sites": [["Gd", "4e", 0.1466, 0.2252, 0.3937], ["Sb", "4e", 0.3372, 0.7314, 0.1957], ["O", "4e", 0.117, 0.5236, 0.1743], ["O", "4e", 0.176, 0.0046, 0.1239], ["O", "4e", 0.3311, 0.6286, 0.9417], ["O", "4e", 0.4363, 0.0912, 0.8034]], "relaxed_in": "r²SCAN", "starting_structure": "a guess, made by putting other elements into another crystal's structure, and relaxing or resizing it with learned potentials"}, "values": {"band_gap_eV": 4.26, "gap_type": "indirect", "valence_top_at": "near k = (0.37, 0, −0.52)", "conduction_bottom_at": "Γ", "least_direct_gap_eV": 4.31, "least_direct_gap_at": "Γ", "band_gap_with_spin_orbit_eV": 4.26}, "ground_state": {"method": "r²SCAN", "program": "dft", "energy_above_hull_meV_per_atom": 0, "band_gap_eV": 3.2, "band_gap_with_spin_orbit_eV": 3.2, "magnetic_order": "antiferromagnetic"}, "notes_on_the_results": {"notes": ["Spin–orbit coupling doesn't change the gap in r²SCAN on this structure, and so is taken not to change HSE06's."]}, "run_times": {"this_property": ["HSE06 single point with band energies (24 atoms, 18 k-points, bands at 7 k-points, spin-polarised): 2.3 min on 16 vCPUs (Intel Xeon)."]}}